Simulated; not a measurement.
{"formula": "Tl2CaO2", "space_group": "R-3m", "property": "band gap", "method": {"name": "HSE06, without phonons or spin–orbit coupling, but for the values that name the coupling", "program": "dft", "known_error": "In our tests on 150 semiconductors to which it gave 1 to 4 eV, HSE06 missed the measured gap by 0.3 eV on average, and was up to about 1 eV too narrow in ionic ones."}, "notes": ["HSE06's band edges were sought on its k-mesh, at points where the ground state's bands lie at or near their edges, and where its own levels pointed to a narrower gap. So a place that symmetry doesn't fix is usually taken from those bands, and is only rough.", "The change that spin–orbit coupling makes to the gap is from HSE06 made self-consistent with it.", "In our tests on 16 gaps under 4 eV, HSE06 with the coupling was 0.2 eV narrower than measured on average, and it can be 1 eV narrower in an ionic crystal.", "Coordinates of k are in the reciprocal axes of the conventional cell."], "structure": {"cell": {"a": 3.451, "c": 27.499}, "sites": [["Tl", "6c", 0, 0, 0.2289], ["Ca", "3a", 0, 0, 0], ["O", "6c", 0, 0, 0.3804]], "relaxed_in": "r²SCAN+rVV10", "starting_structure": "a guess, made by putting other elements into another crystal's structure, and relaxing or resizing it with learned potentials"}, "values": {"band_gap_eV": 2.32, "gap_type": "indirect, but nearly direct", "valence_top_at": "near k = (0.45, 0, 0.95)", "conduction_bottom_at": "zone-boundary point k = (0.5, 0, 0.5)", "least_direct_gap_eV": 2.33, "least_direct_gap_at": "zone-boundary point k = (0.5, 0, 0.5)", "band_gap_with_spin_orbit_eV": 2.26, "least_direct_gap_with_spin_orbit_eV": 2.27}, "ground_state": {"method": "r²SCAN+rVV10", "program": "dft", "energy_above_hull_meV_per_atom": 0, "band_gap_eV": 1.98, "band_gap_with_spin_orbit_eV": 1.93, "magnetic_order": "none"}, "notes_on_the_results": {"notes": ["At their nearest, the two edges' k-points lie 0.15 Å⁻¹ apart."]}, "run_times": {"this_property": ["HSE06 single point with band energies, 2 runs (5 atoms): 7 s (49 k-points, bands at 2 k-points) and 9 s (98 k-points, bands at 4 k-points) on 16 vCPUs (AMD EPYC).", "HSE06+SOC single point with band energies (5 atoms, 49 k-points, bands at 2 k-points): 23 s on 16 vCPUs (AMD EPYC).", "Together these used 10 vCPU-minutes."]}}